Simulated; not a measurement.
{"material": "Pnma PtSi(011) on P4₂/mnm GeO₂(100)", "family": "metals on semiconductors and insulators", "design": {"substrate": "GeO2", "film": "PtSi", "fit": 1}, "method": "One abrupt interface between two stoichiometric slabs in vacuum, at 0 K, with the film strained to the substrate. Indices are on the axes of each space group's standard setting. Each crystal was relaxed beforehand in r²SCAN+rVV10 in VASP. The learned potential PET-MAD ranked its faces and endings, and with D3 chose the arrangement, and but for magnetic metals and some other magnets set the film's thinning and inner displacements and each slab's far face, which DFT holds as they are. r²SCAN+rVV10 in our DFT code (PAW, 480 eV, dipole correction) relaxed up to 6 Å on each side of the interface, and the same atoms of each slab alone, for up to three pairs of endings. The values are those of the pair with the highest work of separation less the cost of its two cuts, which is the potential's less what the bare slabs gain in DFT. Band edges are those of the unstrained bulk crystals in HSE06, plus any spin–orbit shift from r²SCAN in VASP, lined up by the atoms' potentials in each slab's middle, and followed to the interface along any field there.", "check_against_measurements": {"summary": "The barriers were compared with published measurements on 249 pairs, whatever face was measured and with a pair's two barriers related by its measured gap, and were 0.45 eV off for electrons and 0.53 for holes (root mean square), with the largest misses on wide gaps. Their differences between two substrates under one metal beat predicting none, though for electrons only narrowly without the gaps of over 5 eV, but those between two metals on one substrate didn't: they were 0.44 eV off against 0.38, though 70% of those measured at 0.2 eV or more had the right sign. The works were compared with those of 62 pairs, mostly from liquid drops on ceramics or glass and then raised by 28% (the median by which the solid metals' calculated surface energies exceed their liquids' measured surface tensions), and were 0.76 J/m² too high on average, most of all on nitrides, SiC and diamond, and their differences were worse than predicting none (1.04 against 0.54 J/m²). The dipole is unchecked. Where two metals' barriers were calculated to differ by 0.65 eV or more, the measured difference was typically a third of that, so a ranking of metals is the calculation's, and may not hold in real contacts. The 25 electron barriers that were calculated at 0.6 eV or less, with 1.5 eV or more for holes, were 0.5 eV too low on average. About a fifth of the library was added after this comparison: most of its magnets, ordered alloys and semimetals, every crystal of over 24 atoms, and those with Pr, Nd or a noble gas. Eleven electron barriers with those metals, seven of them Cr's, were then 0.77 eV off, or 0.43 without Cr on BN, which was 2.2 eV too low. Three more were stopped unfinished.", "properties": {"electron barrier": {"bar": "missed, with an error in a change of substrate of 0.63 eV, against a bar of 0.40 and 1.31 for predicting no change", "least_change_taken_as_resolved": "0.65 eV"}, "hole barrier": {"bar": "missed, with an error in a change of substrate of 0.80 eV, against a bar of 0.40 and 1.71 for predicting no change", "least_change_taken_as_resolved": "0.8 eV"}}, "failed": {"a barrier's change between two metals on one substrate": "an error of 0.44 eV, against a bar of 0.40 and 0.38 for predicting no change", "work of separation": "an error in a change of 1.04 J/m², against a bar of 0.45 and 0.54 for predicting no change"}}, "known_limit": "Against measurements of liquid metals on crystals with a gap, this method's works of separation did worse than predicting no change. They are those of ideal, clean faces, and can be many times the measured ones, above all on diamond, SiC and nitrides.", "warnings": ["Nothing tests how far the two crystals would react in time, or whether this interface could be grown. Other faces, endings or oxygen contents can give very different values."], "caution": "Some of these results are doubtful; see the notes after them.", "substrate": {"formula": "GeO2", "space_group": "P4_2/mnm", "lattice_lengths_A": [4.4, 4.4, 2.875], "face": "(100)", "cells_in_the_ending": 1, "outer_planes_before_relaxing": "O, Ge at 0.9 Å, O at 1.7 Å, O at 2.2 Å", "on_the_relaxed_bare_face": "each element's outermost atom lies at a depth of 0.0 Å for O and 1.0 Å for Ge", "hse06_gap_eV": 3.75, "r2scan_rvv10_gap_without_spin_orbit_coupling_eV": 2.51, "spin_orbit_coupling_included": true, "bare_ionisation_energy_eV": 9.58, "bare_electron_affinity_eV": 5.83}, "film": {"formula": "PtSi", "space_group": "Pnma", "lattice_lengths_A": [5.611, 3.606, 5.932], "face": "(011)", "cells_in_the_ending": 1, "outer_planes_before_relaxing": "Si₂, Pt₂ at 0.9 Å, Pt₂ at 1.2 Å, Si₂ at 2.1 Å", "on_the_relaxed_bare_face": "each element's outermost atom lies at a depth of 0.0 Å for Si and 1.0 Å for Pt", "note": "The lattice lengths are the unstrained crystal's, and the bare levels the strained film's.", "bare_work_function_eV": 4.99}, "fit": "2 cells of PtSi(011) on 6 of GeO₂(100), with [100] along [001], in 75.9 Å² and 208 atoms; the film is strained by +2.5% and −4.9% in the plane and +1.3% along its normal", "values": {"electron_barrier_eV": 0.31, "hole_barrier_eV": 3.44, "work_of_separation_J_per_m2": 1.22, "shortest_distance_across_A": 1.66, "interface_dipole_eV": -1.15}, "standard_errors": {"electron_barrier_eV": 0.2, "hole_barrier_eV": 0.2, "interface_dipole_eV": 0.2}, "definitions": {"electron_barrier_eV": "The substrate's conduction edge less the Fermi level.", "hole_barrier_eV": "The Fermi level less the substrate's valence edge.", "work_of_separation_J_per_m2": "The energy to part the interface into two relaxed slabs, with the film still strained.", "shortest_distance_across_A": "The shortest distance between an atom of the substrate and one of the film.", "interface_dipole_eV": "How far joining raises the film's levels against the substrate's, from where a common vacuum level puts them.", "standard_errors": "Rough allowances for tied endings, a field in a slab, charge in r²SCAN's bands or a semimetal's gap on the k-mesh. They aren't statistical, and leave out the method's own error."}, "search": ["the learned potential PET-MAD, with D3's dispersion, relaxed 32 placings, and has a work of separation of 1.24 J/m² for this one", "GeO₂ ends, before relaxing and in one cell of its face, in O, Ge at 0.9 Å, O at 1.7 Å, O at 2.2 Å", "PtSi ends, before relaxing and in one cell of its face, in Si₂, Pt₂ at 0.9 Å, Pt₂ at 1.2 Å, Si₂ at 2.1 Å"], "other_endings": [], "bonding": "shortest distance across 1.66 Å (Si–O, the film's atom first); contacts within 1.17 times their covalent radii and 0.7 Å of both atoms' shortest: Si–O 4.0 per nm² at 1.66–1.74 Å, Si–Ge 1.3 per nm² at 2.53 Å, Pt–Ge 1.3 per nm² at 2.56 Å", "structure": {"cell_A": [[5.751, 0.0, 0.0], [0.0, 13.199, 0.0], [0.0, 0.0, 43.2]], "symbols": "O Ge O O Ge O O Ge O O Ge O O Ge O O Ge O O Ge O O Ge O O Ge O O Ge O O Ge O O Ge O O Ge O O Ge O O Ge O O Ge O O Ge O O Ge O O Ge O O Ge O O Ge O O Ge O O Ge O O Ge O O Ge O O Ge O O Ge O O Ge O O Ge O O Ge O O Ge O O Ge O O Ge O O Ge O O Ge O O Ge O O Ge O O Ge O O Ge O O Ge O O Ge O O Ge O O Ge O O Ge O O Ge O O Ge O O Ge O O Ge O Si Si Pt Pt Pt Pt Si Si Si Si Pt Pt Pt Pt Si Si Si Si Pt Pt Pt Pt Si Si Si Si Pt Pt Pt Pt Si Si Si Si Pt Pt Pt Pt Si Si Si Si Pt Pt Pt Pt Si Si Si Si Pt Pt Pt Pt Si Si Si Si Pt Pt Pt Pt Si Si", "substrate_atoms": 144, "positions_from_the_learned_potential_A": [[5.75, 1.6, 6.56], [1.44, 2.12, 7.53], [0.0, 3.2, 8.3], [1.44, 0.92, 8.91], [0.0, 0.0, 9.73], [1.44, 3.54, 10.57], [5.75, 1.34, 11.08], [1.44, 2.2, 11.93], [0.0, 3.06, 12.79], [1.44, 0.86, 13.27], [0.0, 0.0, 14.13], [1.44, 3.54, 14.99], [0.0, 1.34, 15.47], [1.44, 2.2, 16.33], [0.0, 3.06, 17.19], [1.44, 0.86, 17.67], [0.0, 0.0, 18.53], [1.44, 3.56, 19.41], [5.74, 1.33, 19.96], [1.45, 2.23, 20.78], [5.74, 3.09, 21.57], [1.42, 1.06, 22.29], [0.05, 0.31, 23.52], [1.33, 3.73, 23.96], [5.75, 6.0, 6.56], [1.44, 6.52, 7.53], [0.0, 7.6, 8.3], [1.44, 5.32, 8.91], [0.0, 4.4, 9.73], [1.44, 7.94, 10.57], [5.75, 5.74, 11.08], [1.44, 6.6, 11.93], [0.0, 7.46, 12.79], [1.44, 5.26, 13.27], [0.0, 4.4, 14.13], [1.44, 7.94, 14.99], [0.0, 5.74, 15.47], [1.44, 6.6, 16.33], [0.0, 7.46, 17.19], [1.44, 5.26, 17.67], [0.0, 4.4, 18.53], [1.45, 7.92, 19.44], [0.01, 5.73, 19.96], [1.46, 6.59, 20.75], [5.75, 7.5, 21.64], [1.43, 5.41, 22.22], [0.05, 4.29, 22.86], [1.44, 8.38, 23.91], [5.75, 10.4, 6.56], [1.44, 10.92, 7.53], [0.0, 12.0, 8.3], [1.44, 9.72, 8.91], [0.0, 8.8, 9.73], [1.44, 12.34, 10.57], [5.75, 10.14, 11.08], [1.44, 11.0, 11.93], [0.0, 11.85, 12.79], [1.44, 9.65, 13.27], [0.0, 8.8, 14.13], [1.44, 12.34, 14.99], [0.0, 10.14, 15.47], [1.44, 11.0, 16.33], [0.0, 11.85, 17.19], [1.44, 9.65, 17.67], [0.0, 8.8, 18.53], [1.43, 12.35, 19.35], [5.74, 10.09, 19.86], [1.38, 11.07, 20.65], [5.72, 11.86, 21.51], [1.46, 9.8, 22.04], [0.06, 8.87, 22.8], [1.44, 12.36, 23.78], [2.87, 1.6, 6.56], [4.31, 2.12, 7.53], [2.88, 3.2, 8.3], [4.31, 0.92, 8.91], [2.88, 0.0, 9.73], [4.31, 3.54, 10.57], [2.88, 1.34, 11.08], [4.31, 2.2, 11.93], [2.88, 3.06, 12.79], [4.31, 0.86, 13.27], [2.88, 0.0, 14.13], [4.31, 3.54, 14.99], [2.88, 1.34, 15.47], [4.31, 2.2, 16.33], [2.88, 3.06, 17.19], [4.31, 0.86, 17.67], [2.88, 0.0, 18.53], [4.31, 3.55, 19.41], [2.87, 1.31, 19.98], [4.28, 2.19, 20.81], [2.88, 3.17, 21.65], [4.26, 0.91, 22.32], [2.76, 13.08, 22.76], [4.39, 3.36, 23.84], [2.87, 6.0, 6.56], [4.31, 6.52, 7.53], [2.88, 7.6, 8.3], [4.31, 5.32, 8.91], [2.88, 4.4, 9.73], [4.31, 7.94, 10.57], [2.88, 5.74, 11.08], [4.31, 6.6, 11.93], [2.88, 7.46, 12.79], [4.31, 5.26, 13.27], [2.88, 4.4, 14.13], [4.31, 7.94, 14.99], [2.88, 5.74, 15.47], [4.31, 6.6, 16.33], [2.88, 7.46, 17.19], [4.31, 5.26, 17.67], [2.88, 4.4, 18.53], [4.31, 7.92, 19.42], [2.9, 5.73, 19.97], [4.34, 6.59, 20.74], [2.92, 7.45, 21.69], [4.4, 5.35, 22.3], [2.85, 4.55, 23.22], [4.36, 8.53, 24.04], [2.87, 10.4, 6.56], [4.31, 10.92, 7.53], [2.88, 12.0, 8.3], [4.31, 9.72, 8.91], [2.88, 8.8, 9.73], [4.31, 12.34, 10.57], [2.88, 10.14, 11.08], [4.31, 11.0, 11.93], [2.88, 11.85, 12.79], [4.31, 9.65, 13.27], [2.88, 8.8, 14.13], [4.31, 12.34, 14.99], [2.88, 10.14, 15.47], [4.31, 11.0, 16.33], [2.88, 11.85, 17.19], [4.31, 9.65, 17.67], [2.88, 8.8, 18.53], [4.31, 12.35, 19.35], [2.88, 10.14, 19.88], [4.34, 11.06, 20.66], [2.86, 11.9, 21.45], [4.3, 9.76, 22.11], [2.84, 8.85, 22.82], [3.92, 12.21, 23.9], [1.53, 7.19, 36.64], [0.63, 10.49, 36.64], [5.38, 5.88, 35.84], [2.52, 9.18, 35.84], [5.44, 8.6, 35.52], [2.46, 5.3, 35.51], [3.56, 7.26, 34.75], [4.35, 10.56, 34.75], [1.48, 8.86, 33.71], [0.68, 5.56, 33.71], [5.4, 7.53, 32.85], [2.51, 10.83, 32.84], [5.36, 10.3, 32.47], [2.56, 7.01, 32.46], [3.52, 8.99, 31.56], [4.4, 5.69, 31.57], [1.5, 10.64, 30.63], [0.68, 7.34, 30.66], [5.41, 9.32, 29.75], [2.51, 6.0, 29.78], [5.43, 5.47, 29.44], [2.49, 8.77, 29.39], [3.59, 10.75, 28.57], [4.31, 7.42, 28.62], [1.49, 5.66, 27.51], [0.66, 8.99, 27.48], [5.3, 4.39, 26.8], [2.55, 7.61, 26.72], [5.36, 7.05, 26.56], [2.5, 10.34, 26.52], [3.42, 5.7, 25.5], [4.33, 8.99, 25.7], [1.53, 0.59, 36.64], [0.63, 3.89, 36.64], [5.38, 12.48, 35.84], [2.52, 2.58, 35.84], [5.44, 2.0, 35.52], [2.46, 11.9, 35.51], [3.56, 0.66, 34.75], [4.35, 3.96, 34.75], [1.48, 2.26, 33.71], [0.68, 12.16, 33.71], [5.4, 0.93, 32.85], [2.51, 4.23, 32.84], [5.36, 3.7, 32.47], [2.56, 0.41, 32.46], [3.52, 2.39, 31.56], [4.4, 12.29, 31.57], [1.52, 3.98, 30.62], [0.68, 0.71, 30.63], [5.45, 2.67, 29.74], [2.52, 12.6, 29.74], [5.42, 12.08, 29.35], [2.58, 2.15, 29.34], [3.6, 4.14, 28.6], [4.43, 0.82, 28.34], [1.43, 12.33, 27.42], [0.66, 2.37, 27.44], [5.3, 11.0, 26.68], [2.6, 1.0, 26.62], [5.4, 0.68, 26.03], [2.5, 3.71, 26.57], [3.54, 12.27, 25.52], [4.4, 2.72, 25.4]], "relaxed_positions_A": [[5.75, 1.6, 6.56], [1.44, 2.12, 7.53], [0.0, 3.2, 8.3], [1.44, 0.92, 8.91], [0.0, 0.0, 9.73], [1.44, 3.54, 10.57], [5.75, 1.34, 11.08], [1.44, 2.2, 11.93], [0.0, 3.06, 12.79], [1.44, 0.86, 13.27], [0.0, 0.0, 14.13], [1.44, 3.54, 14.99], [0.0, 1.34, 15.47], [1.44, 2.2, 16.33], [0.0, 3.06, 17.19], [1.44, 0.86, 17.67], [0.0, 0.0, 18.53], [1.44, 3.55, 19.38], [5.74, 1.32, 19.94], [1.47, 2.23, 20.78], [5.74, 3.1, 21.54], [1.43, 1.07, 22.28], [0.08, 0.36, 23.54], [1.35, 3.75, 23.93], [5.75, 6.0, 6.56], [1.44, 6.52, 7.53], [0.0, 7.6, 8.3], [1.44, 5.32, 8.91], [0.0, 4.4, 9.73], [1.44, 7.94, 10.57], [5.75, 5.74, 11.08], [1.44, 6.6, 11.93], [0.0, 7.46, 12.79], [1.44, 5.26, 13.27], [0.0, 4.4, 14.13], [1.44, 7.94, 14.99], [0.0, 5.74, 15.47], [1.44, 6.6, 16.33], [0.0, 7.46, 17.19], [1.44, 5.26, 17.67], [0.0, 4.4, 18.53], [1.45, 7.92, 19.41], [0.01, 5.72, 19.95], [1.45, 6.59, 20.75], [5.74, 7.52, 21.6], [1.43, 5.43, 22.22], [0.03, 4.29, 22.86], [1.43, 8.32, 23.87], [5.75, 10.4, 6.56], [1.44, 10.92, 7.53], [0.0, 12.0, 8.3], [1.44, 9.72, 8.91], [0.0, 8.8, 9.73], [1.44, 12.34, 10.57], [5.75, 10.14, 11.08], [1.44, 11.0, 11.93], [0.0, 11.85, 12.79], [1.44, 9.65, 13.27], [0.0, 8.8, 14.13], [1.44, 12.34, 14.99], [0.0, 10.14, 15.47], [1.44, 11.0, 16.33], [0.0, 11.85, 17.19], [1.44, 9.65, 17.67], [0.0, 8.8, 18.53], [1.43, 12.33, 19.31], [5.74, 10.09, 19.84], [1.37, 11.07, 20.66], [5.72, 11.88, 21.48], [1.46, 9.81, 22.04], [0.06, 8.87, 22.81], [1.4, 12.35, 23.73], [2.87, 1.6, 6.56], [4.31, 2.12, 7.53], [2.88, 3.2, 8.3], [4.31, 0.92, 8.91], [2.88, 0.0, 9.73], [4.31, 3.54, 10.57], [2.88, 1.34, 11.08], [4.31, 2.2, 11.93], [2.88, 3.06, 12.79], [4.31, 0.86, 13.27], [2.88, 0.0, 14.13], [4.31, 3.54, 14.99], [2.88, 1.34, 15.47], [4.31, 2.2, 16.33], [2.88, 3.06, 17.19], [4.31, 0.86, 17.67], [2.88, 0.0, 18.53], [4.31, 3.54, 19.37], [2.87, 1.28, 19.94], [4.28, 2.18, 20.81], [2.89, 3.12, 21.57], [4.27, 0.9, 22.32], [2.76, 13.07, 22.78], [4.39, 3.41, 23.84], [2.87, 6.0, 6.56], [4.31, 6.52, 7.53], [2.88, 7.6, 8.3], [4.31, 5.32, 8.91], [2.88, 4.4, 9.73], [4.31, 7.94, 10.57], [2.88, 5.74, 11.08], [4.31, 6.6, 11.93], [2.88, 7.46, 12.79], [4.31, 5.26, 13.27], [2.88, 4.4, 14.13], [4.31, 7.94, 14.99], [2.88, 5.74, 15.47], [4.31, 6.6, 16.33], [2.88, 7.46, 17.19], [4.31, 5.26, 17.67], [2.88, 4.4, 18.53], [4.31, 7.91, 19.39], [2.89, 5.73, 19.95], [4.33, 6.58, 20.76], [2.92, 7.47, 21.66], [4.39, 5.36, 22.3], [2.83, 4.72, 23.37], [4.36, 8.51, 24.02], [2.87, 10.4, 6.56], [4.31, 10.92, 7.53], [2.88, 12.0, 8.3], [4.31, 9.72, 8.91], [2.88, 8.8, 9.73], [4.31, 12.34, 10.57], [2.88, 10.14, 11.08], [4.31, 11.0, 11.93], [2.88, 11.85, 12.79], [4.31, 9.65, 13.27], [2.88, 8.8, 14.13], [4.31, 12.34, 14.99], [2.88, 10.14, 15.47], [4.31, 11.0, 16.33], [2.88, 11.85, 17.19], [4.31, 9.65, 17.67], [2.88, 8.8, 18.53], [4.31, 12.33, 19.32], [2.87, 10.13, 19.87], [4.34, 11.05, 20.67], [2.85, 11.91, 21.42], [4.3, 9.76, 22.09], [2.84, 8.85, 22.84], [3.9, 12.21, 23.91], [1.56, 7.22, 36.69], [0.66, 10.52, 36.68], [5.42, 5.91, 35.88], [2.55, 9.21, 35.88], [5.47, 8.64, 35.56], [2.49, 5.34, 35.55], [3.59, 7.3, 34.79], [4.38, 10.6, 34.8], [1.51, 8.9, 33.75], [0.71, 5.59, 33.76], [5.43, 7.57, 32.89], [2.54, 10.87, 32.88], [5.39, 10.34, 32.51], [2.59, 7.05, 32.5], [3.55, 9.03, 31.6], [4.43, 5.73, 31.61], [1.52, 10.7, 30.65], [0.72, 7.39, 30.68], [5.44, 9.36, 29.77], [2.55, 6.03, 29.8], [5.48, 5.51, 29.47], [2.52, 8.82, 29.43], [3.63, 10.78, 28.59], [4.33, 7.45, 28.66], [1.52, 5.71, 27.52], [0.7, 9.04, 27.47], [5.33, 4.42, 26.77], [2.58, 7.65, 26.74], [5.39, 7.09, 26.61], [2.56, 10.38, 26.54], [3.5, 5.76, 25.58], [4.35, 9.0, 25.69], [1.56, 0.62, 36.69], [0.66, 3.92, 36.68], [5.42, 12.51, 35.88], [2.55, 2.61, 35.88], [5.47, 2.04, 35.56], [2.49, 11.94, 35.55], [3.59, 0.7, 34.79], [4.38, 4.0, 34.8], [1.51, 2.3, 33.75], [0.71, 12.19, 33.76], [5.43, 0.97, 32.89], [2.54, 4.27, 32.88], [5.39, 3.74, 32.51], [2.59, 0.45, 32.5], [3.55, 2.43, 31.6], [4.43, 12.33, 31.61], [1.53, 4.04, 30.66], [0.73, 0.75, 30.66], [5.48, 2.69, 29.73], [2.57, 12.64, 29.74], [5.46, 12.13, 29.39], [2.6, 2.2, 29.4], [3.67, 4.17, 28.63], [4.41, 0.85, 28.36], [1.46, 12.38, 27.38], [0.71, 2.41, 27.43], [5.36, 11.02, 26.68], [2.64, 1.05, 26.58], [5.43, 0.72, 26.05], [2.55, 3.76, 26.62], [3.62, 12.3, 25.55], [4.38, 2.73, 25.4]], "largest_force_eV_per_A": 0.219}, "notes_on_the_results": {"warnings": ["The Fermi level has reached r²SCAN's own conduction band, whose carriers hold it back, so the barriers are less sure. The edges are read just behind the relaxed atoms."]}, "run_times": ["structure search with the learned potential PET-MAD and D3 (208 atoms): 742 s on 16 vCPUs (AMD EPYC).", "r²SCAN+rVV10 potentials and edges of a bulk crystal in our DFT code (6 atoms): 4 s on 16 vCPUs (AMD EPYC).", "HSE06 band edges of a bulk crystal in our DFT code (6 atoms): 5 s on 16 vCPUs (AMD EPYC).", "r²SCAN+rVV10 relaxation of a slab in our DFT code, 3 runs (64 to 208 atoms): 105 to 1,985 s each on 16 vCPUs (AMD EPYC, Intel Xeon).", "r²SCAN+rVV10 single point of a slab in our DFT code (208 atoms): 333 s on 60 vCPUs (AMD EPYC).", "r²SCAN+rVV10 single point of a slab in our DFT code, 2 runs (64 to 144 atoms): 52 to 247 s each on 16 vCPUs (AMD EPYC)."]}